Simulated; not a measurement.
{"material": "amorphous Ge₂₀S₈₀", "family": "chalcogenide glasses", "design": {"Ge": 20, "As": 0, "Sb": 0, "Si": 0, "Ga": 0, "chalcogens": {"S": 100}}, "nominal_atomic_percent": {"Ge": 20, "S": 80.0}, "method": "One small cell of this glass, which a learned potential quenched from the melt. r²SCAN-D3 in the DFT code relaxed the atoms without spin, in a cell whose volume the potential had set, and HSE06 was run on the result. A gap lies between a cell's highest filled and lowest empty levels at Γ. The gap without tail states leaves about four orbitals per hundred atoms out of each band. The formation energy is from the elements' crystals, with no correction. The quench is many orders of magnitude faster than any real melt's, and the glass has no hydrogen or pores, so a deposited film may be denser or lighter. This composition may crystallise or unmix when it is really melted. In tests r²SCAN-D3 lowered the potential's resting cells by 20 to 75 meV/atom, so the potential's structures are approximate.", "check_against_measurements": "None of these values has been checked against measurements.", "atoms_in_the_cell": {"Ge": 16, "S": 64}, "shows_crystalline_order": false, "formation_energy_ev_per_atom": -0.128, "r2scan_gap_ev": 2.016, "r2scan_gap_without_tail_states_ev": 2.337, "hse06_gap_ev": 2.756, "hse06_gap_without_tail_states_ev": 3.074, "relaxation": {"converged": true, "steps": 26, "energy_change_ev": -3.265, "largest_force_left_ev_per_angstrom": 0.056}, "structure_from_the_learned_potential": {"cubic_cell_side_angstrom": 13.32, "positions_angstrom": {"Ge": [[7.931, 4.814, 1.262], [0.608, 4.558, 7.827], [3.995, 12.596, 5.375], [7.647, 1.85, 0.655], [7.161, 3.628, 6.921], [11.629, 3.772, 10.148], [4.85, 1.665, 7.491], [7.691, 8.013, 0.148], [1.733, 7.314, 5.75], [10.593, 1.258, 12.151], [9.055, 6.201, 5.903], [8.322, 2.986, 10.376], [5.883, 8.516, 10.707], [4.206, 8.276, 7.813], [0.131, 7.469, 2.533], [9.934, 7.162, 2.618]], "S": [[2.781, 2.096, 8.23], [13.029, 5.449, 9.673], [6.17, 9.315, 7.487], [11.709, 7.483, 3.912], [12.053, 12.922, 11.637], [4.306, 7.226, 9.783], [2.028, 2.831, 11.872], [9.104, 2.746, 6.213], [10.13, 4.306, 5.318], [9.746, 10.756, 10.616], [11.487, 3.296, 12.319], [6.608, 9.975, 0.231], [10.996, 12.728, 7.136], [1.168, 11.577, 2.495], [1.961, 8.078, 3.659], [7.217, 5.835, 7.12], [10.379, 10.794, 4.567], [10.584, 7.422, 7.025], [10.937, 11.281, 12.198], [3.477, 2.708, 1.906], [1.396, 1.339, 13.117], [9.164, 0.97, 10.466], [1.555, 2.031, 1.72], [13.268, 8.985, 0.858], [4.418, 10.561, 4.533], [6.505, 2.65, 8.894], [4.841, 12.761, 7.427], [9.412, 8.566, 8.304], [12.777, 2.684, 7.314], [6.068, 0.06, 11.714], [4.202, 0.552, 11.098], [8.059, 12.618, 5.827], [12.426, 1.899, 9.199], [5.491, 2.798, 5.683], [1.858, 13.289, 5.242], [8.413, 10.718, 5.12], [3.379, 4.734, 2.211], [5.369, 11.526, 2.941], [6.486, 6.499, 1.297], [3.85, 6.749, 6.244], [7.705, 7.352, 11.332], [9.616, 0.792, 0.788], [2.702, 9.951, 7.625], [11.427, 10.903, 6.329], [0.238, 5.436, 1.556], [9.628, 4.533, 9.463], [6.384, 10.225, 9.315], [0.992, 8.869, 7.213], [4.042, 2.546, 11.694], [10.876, 9.341, 9.578], [6.02, 0.33, 0.438], [7.539, 3.634, 12.491], [8.976, 12.639, 7.633], [5.178, 0.158, 3.682], [0.261, 5.637, 5.901], [2.79, 4.159, 8.268], [10.106, 5.212, 1.519], [2.146, 5.538, 0.799], [4.913, 9.508, 12.481], [8.241, 7.216, 4.089], [0.961, 11.573, 4.55], [7.329, 3.08, 2.503], [12.737, 10.644, 1.924], [9.64, 8.687, 1.012]]}}, "structure_relaxed_by_dft": {"cubic_cell_side_angstrom": 13.32, "positions_angstrom": {"Ge": [[7.799, 4.499, 1.277], [0.831, 4.531, 7.714], [4.008, 12.573, 4.911], [8.075, 1.651, 0.608], [7.101, 3.6, 6.941], [12.275, 3.849, 10.344], [4.877, 1.653, 7.042], [7.135, 7.769, 0.335], [1.72, 7.335, 5.611], [11.13, 1.314, 12.283], [8.869, 6.401, 6.177], [8.706, 3.302, 10.177], [5.505, 8.317, 10.733], [4.238, 8.293, 7.637], [13.041, 7.521, 2.468], [9.479, 7.093, 2.741]], "S": [[2.758, 1.828, 7.636], [0.28, 5.542, 9.634], [6.231, 9.301, 7.635], [11.313, 7.582, 3.886], [12.369, 12.762, 12.063], [4.22, 7.012, 9.481], [2.206, 2.069, 12.025], [9.245, 3.025, 6.701], [10.05, 4.568, 5.595], [10.143, 10.969, 10.308], [12.457, 3.113, 12.446], [5.741, 9.496, 0.468], [10.593, 13.26, 7.376], [0.636, 11.731, 2.425], [1.569, 8.164, 3.541], [7.156, 5.774, 7.452], [11.13, 11.212, 4.929], [9.8, 8.266, 6.971], [10.746, 11.448, 12.164], [3.562, 3.168, 2.449], [2.171, 0.968, 0.48], [9.646, 1.248, 10.67], [1.781, 2.12, 2.099], [12.822, 9.045, 0.852], [4.351, 10.64, 3.816], [6.271, 2.396, 8.622], [5.173, 12.782, 6.793], [9.417, 8.095, 9.055], [12.77, 2.834, 7.301], [6.613, 0.146, 11.32], [4.641, 0.298, 10.97], [8.387, 12.917, 5.039], [12.878, 2.029, 9.187], [5.59, 3.0, 5.396], [1.757, 12.983, 5.195], [9.085, 11.023, 4.646], [2.916, 5.086, 2.732], [4.074, 11.953, 2.194], [6.233, 6.047, 1.453], [3.918, 6.985, 5.873], [7.326, 7.231, 11.493], [10.213, 1.228, 1.012], [2.659, 9.883, 7.553], [11.335, 11.386, 6.978], [0.034, 5.578, 1.379], [10.357, 4.847, 10.049], [5.982, 10.154, 9.502], [1.042, 8.625, 7.317], [4.162, 2.277, 11.557], [10.933, 8.959, 10.002], [6.958, 13.119, 0.03], [7.656, 3.425, 12.599], [8.556, 13.034, 7.1], [4.961, 0.287, 3.113], [0.455, 5.534, 5.75], [2.85, 3.775, 8.328], [9.872, 5.2, 1.628], [2.049, 5.76, 0.986], [4.256, 8.838, 12.511], [7.88, 7.105, 4.281], [0.988, 11.262, 4.501], [7.359, 2.688, 2.486], [12.275, 10.746, 1.908], [8.983, 8.644, 1.209]]}}, "run_times": ["a learned potential's quench at 0.5 K/ps in LAMMPS, 4 melts to a run, 4 runs (400 atoms): 4,743 to 6,612 s each on 4 vCPUs (AMD EPYC, Intel Xeon).", "a learned potential's quench of 6 small cells in LAMMPS (80 atoms): 203 s on 4 vCPUs (Intel Xeon).", "r²SCAN-D3 relaxation, 6 runs (80 atoms): 106 to 481 s each on 16 vCPUs (AMD EPYC, Intel Xeon).", "r²SCAN-D3 single point, 6 runs (80 atoms): 7 to 10 s each on 16 vCPUs (AMD EPYC, Intel Xeon).", "HSE06 single point, 6 runs (80 atoms): 22 to 48 s each on 16 vCPUs (AMD EPYC, Intel Xeon)."]}